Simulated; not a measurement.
{"material": "Pbam PbZrO₃(100) on Pn-3m Ag₂O(110)", "family": "junctions of semiconductors and insulators", "design": {"substrate": "Ag2O", "film": "PbZrO3", "fit": 1}, "method": "One abrupt interface between two stoichiometric slabs in vacuum, at 0 K, with the film strained to the substrate. Indices are on the axes of each space group's standard setting. Each crystal was relaxed beforehand in r²SCAN+rVV10 in VASP. The learned potential PET-MAD ranked its faces and endings, and with D3 chose the arrangement, and but for magnetic metals and some other magnets set the film's thinning and inner displacements and each slab's far face, which DFT holds as they are. r²SCAN+rVV10 in our DFT code (PAW, 480 eV, dipole correction) relaxed up to 6 Å on each side of the interface, and the same atoms of each slab alone, for up to three pairs of endings. The values are those of the pair with the highest work of separation less the cost of its two cuts, which is the potential's less what the bare slabs gain in DFT. Band edges are those of the unstrained bulk crystals in HSE06, plus any spin–orbit shift from r²SCAN in VASP, lined up by the atoms' potentials in each slab's middle, and followed to the interface along any field there.", "check_against_measurements": {"summary": "The valence offsets were compared with published measurements on 103 pairs, whatever face was measured, and the conduction offsets on 40, many of them derived from measured gaps. They were 0.91 and 0.93 eV off (root mean square). Half of the valence offsets were within 0.38 eV, but 19 missed by over 1 eV, and the worst by 3.9 eV. Sorted afterwards, those with a face that is said to be made neutral by a partly filled plane, or with a warning of a field, did no better than predicting no change, and those with a gap of over 6 eV were about 1.2 eV off. The work and the dipole are unchecked. About a fifth of the library was added after this comparison: most of its magnets, ordered alloys and semimetals, every crystal of over 24 atoms, and those with Pr, Nd or a noble gas.", "properties": {"valence offset": {"bar": "missed, with a mean error in a change of 0.92 eV, against a bar of 0.35 and 1.76 for predicting no change", "least_change_taken_as_resolved": "0.95 eV"}, "conduction offset": {"bar": "missed, with a mean error in a change of 0.70 eV, against a bar of 0.35 and 1.42 for predicting no change", "least_change_taken_as_resolved": "0.95 eV"}}}, "warnings": ["Only those faces of PbZrO₃ that have small cells were tried, so it may have one of lower energy.", "Nothing tests how far the two crystals would react in time, or whether this interface could be grown. Other faces, endings or oxygen contents can give very different values."], "caution": "Some of these results are doubtful; see the notes after them.", "substrate": {"formula": "Ag2O", "space_group": "Pn-3m", "lattice_lengths_A": [4.729, 4.729, 4.729], "face": "(110)", "cells_in_the_ending": 1, "outer_planes_before_relaxing": "Ag, Ag₂O₂ at 1.7 Å (the cut goes through a plane of Ag₂, and leaves it partly filled, with Ag)", "on_the_relaxed_bare_face": "each element's outermost atom lies at a depth of 0.0 Å for Ag and 0.3 Å for O", "hse06_gap_eV": 1.03, "r2scan_rvv10_gap_without_spin_orbit_coupling_eV": 0.24, "spin_orbit_coupling_included": true, "bare_ionisation_energy_eV": 5.34, "bare_electron_affinity_eV": 4.31}, "film": {"formula": "PbZrO3", "space_group": "Pbam", "lattice_lengths_A": [5.88, 11.804, 8.193], "face": "(100)", "cells_in_the_ending": 1, "outer_planes_before_relaxing": "PbO₂, PbZr₂ at 0.4 Å, O₆ at 1.7 Å, O₂ at 1.9 Å (the cut goes through a plane of Pb₂Zr₄O₂, and leaves it partly filled, with PbZr₂O₂)", "on_the_relaxed_bare_face": "each element's outermost atom lies at a depth of 0.0 Å for O, 0.6 Å for Zr and 0.7 Å for Pb", "note": "The lattice lengths are the unstrained crystal's, and the bare levels the strained film's.", "hse06_gap_eV": 3.53, "r2scan_rvv10_gap_without_spin_orbit_coupling_eV": 3.12, "spin_orbit_coupling_included": true, "bare_ionisation_energy_eV": 5.54, "bare_electron_affinity_eV": 2.01}, "fit": "1 cell of PbZrO₃(100) on 3 of Ag₂O(110), with [001] along [1-11], in 94.9 Å² and 266 atoms; the film is strained by +0.0% and −1.9% in the plane and +1.1% along its normal", "values": {"valence_offset_eV": -0.53, "conduction_offset_eV": 1.98, "work_of_separation_J_per_m2": 1.35, "shortest_distance_across_A": 2.08, "interface_dipole_eV": -0.32, "alignment": "straddling (type I), with the lower conduction edge in Ag₂O and the higher valence edge in Ag₂O"}, "standard_errors": {"work_of_separation_J_per_m2": 0.02, "valence_offset_eV": 0.15, "conduction_offset_eV": 0.15, "interface_dipole_eV": 0.16, "shortest_distance_across_A": 0.01}, "definitions": {"valence_offset_eV": "The film's valence edge less the substrate's.", "conduction_offset_eV": "The film's conduction edge less the substrate's.", "work_of_separation_J_per_m2": "The energy to part the interface into two relaxed slabs, with the film still strained.", "shortest_distance_across_A": "The shortest distance between an atom of the substrate and one of the film.", "interface_dipole_eV": "How far joining raises the film's levels against the substrate's, from where a common vacuum level puts them.", "standard_errors": "Rough allowances for tied endings, a field in a slab, charge in r²SCAN's bands or a semimetal's gap on the k-mesh. They aren't statistical, and leave out the method's own error."}, "search": ["the learned potential PET-MAD, with D3's dispersion, relaxed 32 placings of 2 pairs of endings, and has a work of separation of 1.40 J/m² for this one", "Ag₂O ends, before relaxing and in one cell of its face, in Ag, Ag₂O₂ at 1.7 Å (the cut goes through a plane of Ag₂, and leaves it partly filled, with Ag)", "PbZrO₃ ends, before relaxing and in one cell of its face, in PbO₂, PbZr₂ at 0.4 Å, O₆ at 1.7 Å, O₂ at 1.9 Å (the cut goes through a plane of Pb₂Zr₄O₂, and leaves it partly filled, with PbZr₂O₂)"], "other_endings": ["in the same DFT with PbZrO₃ ending in O₂, Pb₂Zr₂ at 0.4 Å, O₆ at 1.7 Å, O₂ at 1.9 Å (the cut goes through a plane of Pb₃Zr₄O₃, and leaves it partly filled, with Pb₂Zr₂O), which ranks 0.00 J/m² behind: valence offset −0.22 eV, conduction offset +2.28 eV, dipole +0.00 eV and work of separation 1.38 J/m², with a bare ionisation energy of 5.56 eV for PbZrO₃ and Zr–O nearest across (its joined cell's furthest atom, of Ag, moved 4.08 Å; less sure, for a rearranged joined cell and a rearranged bare slab)", "another pair of endings ties with the first, in this ranking or in the potential's alone, so its values could have come first"], "bonding": "shortest distance across 2.08 Å (Zr–O, the film's atom first); contacts within 1.17 times their covalent radii and 0.7 Å of both atoms' shortest: Zr–O 2.1 per nm² at 2.08–2.11 Å, O–Ag 4.2 per nm² at 2.19–2.38 Å, Pb–O 1.1 per nm² at 2.39 Å, Pb–Ag 2.1 per nm² at 3.18–3.20 Å", "structure": {"cell_A": [[4.729, 6.687, 0.0], [-9.457, 6.687, 0.0], [0.0, 0.0, 57.6]], "symbols": "Ag Ag Ag O O Ag Ag Ag Ag O O Ag Ag Ag Ag O O Ag Ag Ag Ag O O Ag Ag Ag Ag O O Ag Ag Ag Ag O O Ag Ag Ag Ag O O Ag Ag Ag Ag O O Ag Ag Ag Ag O O Ag Ag Ag Ag O O Ag Ag Ag Ag O O Ag Ag Ag Ag O O Ag Ag Ag Ag O O Ag Ag Ag Ag O O Ag Ag Ag Ag O O Ag Ag Ag Ag O O Ag Ag Ag Ag O O Ag Ag Ag Ag O O Ag Ag Ag Ag O O Ag Ag Ag Ag O O Ag Ag Ag Ag O O Ag O Pb O Zr Zr Pb O O O O O O O O O Pb Pb O Zr Zr Zr Zr O Pb Pb O O O O O O O O O O Pb Pb O Zr Zr Zr Zr O Pb Pb O O O O O O O O O O Pb Pb O Zr Zr Zr Zr O Pb Pb O O O O O O O O O O Pb Pb O Zr Zr Zr Zr O Pb Pb O O O O O O O O O O Pb Pb O Zr Zr Zr Zr O Pb Pb O O O O O O O O O O Pb Pb O Zr Zr Zr Zr O Pb Pb O O O O O O O O O Pb Zr Zr O Pb O", "substrate_atoms": 126, "positions_from_the_learned_potential_A": [[-2.58, 6.7, 6.85], [-0.88, 8.52, 7.79], [-5.6, 4.88, 7.78], [-4.64, 6.7, 7.52], [-2.2, 10.05, 7.6], [-3.38, 10.05, 9.26], [-3.72, 6.69, 9.43], [-5.87, 5.02, 10.97], [-1.14, 8.37, 10.97], [-4.64, 10.04, 10.91], [-2.35, 6.7, 10.99], [-3.55, 6.69, 12.65], [-3.55, 10.03, 12.65], [-1.18, 8.36, 14.32], [-5.91, 5.02, 14.32], [-4.73, 6.69, 14.32], [-2.36, 10.03, 14.32], [-3.55, 10.03, 15.99], [-3.55, 6.69, 15.99], [-5.91, 5.02, 17.66], [-1.18, 8.36, 17.66], [-4.73, 10.03, 17.66], [-2.36, 6.69, 17.66], [-3.55, 6.69, 19.33], [-3.55, 10.03, 19.33], [-1.18, 8.36, 21.01], [-5.91, 5.02, 21.01], [-4.73, 6.69, 21.01], [-2.36, 10.03, 21.01], [-3.55, 10.03, 22.68], [-3.55, 6.69, 22.68], [-6.0, 5.04, 24.35], [-1.18, 8.39, 24.23], [-4.77, 9.94, 24.32], [-2.32, 6.68, 24.32], [-3.43, 6.63, 26.06], [-3.58, 10.02, 26.0], [-1.23, 8.31, 27.16], [-5.82, 5.01, 27.37], [-4.5, 6.57, 27.82], [-2.35, 10.06, 27.6], [-7.28, 6.35, 29.42], [-7.31, 6.7, 6.85], [-5.61, 8.52, 7.79], [-5.6, 11.57, 7.78], [-9.36, 6.7, 7.52], [-6.93, 10.05, 7.6], [1.35, 3.36, 9.26], [-8.45, 6.69, 9.43], [-5.87, 11.71, 10.97], [-5.86, 8.37, 10.97], [0.09, 3.36, 10.91], [-7.08, 6.7, 10.99], [-8.28, 6.69, 12.65], [1.18, 3.34, 12.65], [-5.91, 8.36, 14.32], [3.55, 5.02, 14.32], [0.0, 0.0, 14.32], [2.36, 3.34, 14.32], [1.18, 3.34, 15.99], [-8.28, 6.69, 15.99], [3.55, 5.02, 17.66], [-5.91, 8.36, 17.66], [0.0, 3.34, 17.66], [-7.09, 6.69, 17.66], [-8.28, 6.69, 19.33], [1.18, 3.34, 19.33], [-5.91, 8.36, 21.01], [3.55, 5.02, 21.01], [0.0, 0.0, 21.01], [2.36, 3.34, 21.01], [1.18, 3.34, 22.68], [-8.28, 6.69, 22.68], [-5.92, 11.65, 24.31], [-5.99, 8.29, 24.36], [0.08, 3.34, 24.42], [-7.26, 6.67, 24.48], [-8.18, 6.65, 26.35], [1.38, 3.33, 26.02], [-5.67, 8.27, 27.61], [-5.56, 11.63, 27.69], [-9.16, 6.65, 28.21], [-6.83, 9.98, 27.67], [3.35, 6.72, 29.85], [2.15, 6.7, 6.85], [-0.88, 1.83, 7.79], [-0.87, 4.88, 7.78], [0.09, 6.7, 7.52], [-2.2, 3.36, 7.6], [-3.38, 3.36, 9.26], [1.01, 6.69, 9.43], [-1.14, 5.02, 10.97], [-1.14, 1.69, 10.97], [-4.64, 3.36, 10.91], [2.38, 6.7, 10.99], [1.18, 6.69, 12.65], [-3.55, 3.34, 12.65], [-1.18, 1.67, 14.32], [-1.18, 5.02, 14.32], [0.0, 6.69, 14.32], [-2.36, 3.34, 14.32], [-3.55, 3.34, 15.99], [1.18, 6.69, 15.99], [-1.18, 5.02, 17.66], [-1.18, 1.67, 17.66], [0.0, 10.03, 17.66], [2.36, 6.69, 17.66], [1.18, 6.69, 19.33], [-3.55, 3.34, 19.33], [-1.18, 1.67, 21.01], [-1.18, 5.02, 21.01], [0.0, 6.69, 21.01], [-2.36, 3.34, 21.01], [-3.55, 3.34, 22.68], [1.18, 6.69, 22.68], [-1.12, 5.0, 24.23], [-1.1, 1.65, 24.33], [-4.75, 3.4, 24.34], [2.42, 6.68, 24.33], [1.28, 6.67, 26.05], [-3.6, 3.23, 26.05], [-1.01, 1.46, 27.3], [-1.19, 4.88, 27.05], [0.0, 6.62, 27.65], [-2.33, 3.12, 27.67], [-3.17, 6.7, 29.47], [1.15, 3.21, 50.75], [-1.36, 4.99, 50.05], [3.62, 6.48, 50.68], [2.42, 4.81, 50.15], [0.07, 1.49, 50.15], [-3.3, 11.38, 49.83], [-5.78, 10.62, 49.02], [-8.15, 7.29, 49.02], [-6.14, 5.22, 48.68], [-3.16, 9.42, 48.68], [-1.1, 2.45, 48.93], [1.13, 5.6, 48.92], [-3.06, 4.47, 48.74], [-1.43, 6.77, 48.74], [-5.74, 8.09, 47.37], [-1.27, 9.95, 47.48], [-3.41, 6.45, 47.63], [-3.84, 11.76, 47.4], [-2.31, 3.14, 47.36], [0.08, 6.51, 47.37], [-6.98, 6.52, 47.33], [-4.67, 9.79, 47.33], [0.97, 8.36, 47.28], [1.3, 3.12, 47.08], [3.77, 6.39, 47.0], [-0.74, 4.56, 46.93], [-8.33, 7.58, 46.08], [-6.12, 10.7, 46.08], [1.35, 6.02, 45.77], [-1.42, 2.09, 45.77], [-3.39, 9.24, 45.8], [-6.04, 5.5, 45.8], [-1.31, 7.07, 45.82], [-3.29, 4.26, 45.82], [0.95, 3.36, 44.68], [1.25, 8.16, 44.67], [-1.16, 4.87, 44.63], [3.9, 6.3, 44.53], [-2.32, 8.18, 44.43], [-4.68, 4.84, 44.43], [2.41, 4.84, 44.34], [0.04, 1.49, 44.33], [-0.83, 9.64, 44.22], [-5.9, 8.22, 44.13], [-3.47, 11.51, 44.09], [-3.78, 6.71, 44.08], [-5.9, 10.41, 43.07], [-7.97, 7.49, 43.07], [-6.08, 5.36, 42.9], [-3.28, 9.33, 42.9], [-1.24, 2.18, 42.9], [1.34, 5.82, 42.9], [-3.45, 4.28, 42.72], [-1.38, 7.2, 42.72], [-5.57, 7.98, 41.71], [-1.15, 9.87, 41.7], [-3.45, 6.47, 41.66], [-3.79, 11.73, 41.56], [-2.31, 3.16, 41.46], [0.06, 6.5, 41.46], [-7.03, 6.5, 41.36], [-4.67, 9.85, 41.36], [0.94, 8.39, 41.26], [1.27, 3.13, 41.16], [3.58, 6.52, 41.12], [-0.84, 4.64, 41.11], [-8.18, 7.62, 40.1], [-6.11, 10.54, 40.09], [1.46, 5.99, 39.92], [-1.35, 2.01, 39.93], [-3.38, 9.16, 39.93], [-5.96, 5.52, 39.92], [-1.17, 7.06, 39.75], [-3.24, 4.14, 39.75], [0.95, 3.36, 38.74], [1.25, 8.16, 38.72], [-1.16, 4.87, 38.68], [3.9, 6.3, 38.59], [-2.32, 8.18, 38.48], [-4.68, 4.84, 38.48], [2.41, 4.84, 38.39], [0.04, 1.49, 38.39], [-0.83, 9.64, 38.28], [-5.9, 8.22, 38.19], [-3.47, 11.51, 38.15], [-3.78, 6.71, 38.14], [-5.9, 10.41, 37.12], [-7.97, 7.49, 37.12], [-6.08, 5.36, 36.95], [-3.28, 9.33, 36.95], [-1.24, 2.18, 36.95], [1.34, 5.82, 36.95], [-3.45, 4.28, 36.77], [-1.38, 7.2, 36.78], [-5.57, 7.98, 35.76], [-1.15, 9.87, 35.75], [-3.45, 6.47, 35.71], [-3.79, 11.73, 35.62], [-2.31, 3.16, 35.51], [0.06, 6.5, 35.51], [-7.03, 6.5, 35.41], [-4.67, 9.85, 35.41], [0.94, 8.39, 35.31], [1.22, 3.19, 35.11], [3.53, 6.6, 35.23], [-0.91, 4.68, 35.18], [-8.05, 7.64, 34.06], [-6.0, 10.33, 33.92], [1.57, 5.83, 34.13], [-1.2, 1.99, 34.11], [-3.24, 9.2, 34.13], [-6.01, 5.39, 34.04], [-0.98, 7.08, 33.73], [-3.25, 3.96, 33.73], [0.83, 3.47, 32.8], [1.1, 8.31, 32.8], [-1.26, 4.89, 32.7], [3.93, 6.29, 32.59], [-2.37, 8.16, 32.58], [-4.71, 4.9, 32.49], [2.44, 4.87, 32.45], [0.07, 1.49, 32.46], [-0.79, 9.61, 32.43], [-5.84, 8.38, 32.08], [-3.36, 11.41, 32.46], [-3.67, 6.62, 32.65], [-6.31, 10.31, 31.0], [-7.93, 7.86, 31.09], [-6.25, 5.32, 31.13], [-3.34, 9.41, 31.25], [-1.25, 2.18, 31.03], [1.45, 5.84, 30.92], [-3.56, 4.42, 30.78], [-1.51, 7.27, 30.78], [-1.42, 9.88, 29.94], [-2.39, 3.23, 29.74], [0.02, 6.56, 29.71], [0.93, 8.4, 29.73], [1.34, 3.11, 29.64], [-0.82, 4.65, 29.62]], "relaxed_positions_A": [[-2.58, 6.7, 6.85], [-0.88, 8.52, 7.79], [-5.6, 4.88, 7.78], [-4.64, 6.7, 7.52], [-2.2, 10.05, 7.6], [-3.38, 10.05, 9.26], [-3.72, 6.69, 9.43], [-5.87, 5.02, 10.97], [-1.14, 8.37, 10.97], [-4.64, 10.04, 10.91], [-2.35, 6.7, 10.99], [-3.55, 6.69, 12.65], [-3.55, 10.03, 12.65], [-1.18, 8.36, 14.32], [-5.91, 5.02, 14.32], [-4.73, 6.69, 14.32], [-2.36, 10.03, 14.32], [-3.55, 10.03, 15.99], [-3.55, 6.69, 15.99], [-5.91, 5.02, 17.66], [-1.18, 8.36, 17.66], [-4.73, 10.03, 17.66], [-2.36, 6.69, 17.66], [-3.55, 6.69, 19.33], [-3.55, 10.03, 19.33], [-1.18, 8.36, 21.01], [-5.91, 5.02, 21.01], [-4.73, 6.69, 21.01], [-2.36, 10.03, 21.01], [-3.55, 10.03, 22.68], [-3.55, 6.69, 22.68], [-5.98, 5.04, 24.33], [-1.18, 8.39, 24.22], [-4.81, 9.95, 24.28], [-2.31, 6.67, 24.3], [-3.44, 6.61, 26.03], [-3.58, 10.02, 25.93], [-1.24, 8.33, 27.18], [-5.81, 5.01, 27.37], [-4.49, 6.55, 27.8], [-2.35, 10.07, 27.53], [-7.23, 6.41, 29.42], [-7.31, 6.7, 6.85], [-5.61, 8.52, 7.79], [-5.6, 11.57, 7.78], [-9.36, 6.7, 7.52], [-6.93, 10.05, 7.6], [1.35, 3.36, 9.26], [-8.45, 6.69, 9.43], [-5.87, 11.71, 10.97], [-5.86, 8.37, 10.97], [0.09, 3.36, 10.91], [-7.08, 6.7, 10.99], [-8.28, 6.69, 12.65], [1.18, 3.34, 12.65], [-5.91, 8.36, 14.32], [3.55, 5.02, 14.32], [0.0, 0.0, 14.32], [2.36, 3.34, 14.32], [1.18, 3.34, 15.99], [-8.28, 6.69, 15.99], [3.55, 5.02, 17.66], [-5.91, 8.36, 17.66], [0.0, 3.34, 17.66], [-7.09, 6.69, 17.66], [-8.28, 6.69, 19.33], [1.18, 3.34, 19.33], [-5.91, 8.36, 21.01], [3.55, 5.02, 21.01], [0.0, 0.0, 21.01], [2.36, 3.34, 21.01], [1.18, 3.34, 22.68], [-8.28, 6.69, 22.68], [-5.93, 11.67, 24.29], [-6.01, 8.29, 24.35], [0.1, 3.34, 24.43], [-7.26, 6.66, 24.46], [-8.2, 6.62, 26.31], [1.43, 3.33, 26.03], [-5.65, 8.25, 27.6], [-5.52, 11.61, 27.74], [-9.13, 6.63, 28.19], [-6.78, 9.97, 27.67], [3.34, 6.69, 29.9], [2.15, 6.7, 6.85], [-0.88, 1.83, 7.79], [-0.87, 4.88, 7.78], [0.09, 6.7, 7.52], [-2.2, 3.36, 7.6], [-3.38, 3.36, 9.26], [1.01, 6.69, 9.43], [-1.14, 5.02, 10.97], [-1.14, 1.69, 10.97], [-4.64, 3.36, 10.91], [2.38, 6.7, 10.99], [1.18, 6.69, 12.65], [-3.55, 3.34, 12.65], [-1.18, 1.67, 14.32], [-1.18, 5.02, 14.32], [0.0, 6.69, 14.32], [-2.36, 3.34, 14.32], [-3.55, 3.34, 15.99], [1.18, 6.69, 15.99], [-1.18, 5.02, 17.66], [-1.18, 1.67, 17.66], [0.0, 10.03, 17.66], [2.36, 6.69, 17.66], [1.18, 6.69, 19.33], [-3.55, 3.34, 19.33], [-1.18, 1.67, 21.01], [-1.18, 5.02, 21.01], [0.0, 6.69, 21.01], [-2.36, 3.34, 21.01], [-3.55, 3.34, 22.68], [1.18, 6.69, 22.68], [-1.11, 5.0, 24.2], [-1.09, 1.68, 24.36], [-4.74, 3.4, 24.33], [2.42, 6.71, 24.32], [1.25, 6.69, 26.01], [-3.56, 3.22, 26.02], [-1.0, 1.42, 27.4], [-1.2, 4.88, 27.0], [-0.04, 6.64, 27.59], [-2.28, 3.07, 27.61], [-3.2, 6.68, 29.51], [1.16, 3.22, 50.73], [-1.35, 5.0, 50.03], [3.62, 6.49, 50.66], [2.42, 4.82, 50.13], [0.07, 1.5, 50.13], [-3.29, 11.39, 49.82], [-5.78, 10.63, 49.01], [-8.14, 7.3, 49.0], [-6.14, 5.23, 48.66], [-3.16, 9.43, 48.66], [-1.1, 2.46, 48.91], [1.14, 5.61, 48.91], [-3.06, 4.48, 48.72], [-1.43, 6.78, 48.72], [-5.73, 8.1, 47.35], [-1.26, 9.95, 47.47], [-3.41, 6.46, 47.62], [-3.83, 11.77, 47.38], [-2.31, 3.15, 47.34], [0.08, 6.52, 47.35], [-6.98, 6.53, 47.31], [-4.67, 9.8, 47.31], [0.97, 8.37, 47.26], [1.3, 3.12, 47.07], [3.77, 6.4, 46.99], [-0.74, 4.57, 46.92], [-8.33, 7.59, 46.06], [-6.12, 10.71, 46.06], [1.35, 6.03, 45.75], [-1.42, 2.1, 45.75], [-3.39, 9.25, 45.78], [-6.04, 5.5, 45.78], [-1.31, 7.08, 45.8], [-3.29, 4.26, 45.8], [0.95, 3.37, 44.66], [1.26, 8.17, 44.65], [-1.16, 4.88, 44.61], [3.9, 6.3, 44.52], [-2.31, 8.19, 44.41], [-4.68, 4.84, 44.41], [2.41, 4.85, 44.32], [0.04, 1.5, 44.32], [-0.83, 9.65, 44.21], [-5.89, 8.22, 44.11], [-3.47, 11.51, 44.08], [-3.78, 6.72, 44.07], [-5.9, 10.41, 43.05], [-7.97, 7.49, 43.05], [-6.08, 5.37, 42.88], [-3.28, 9.34, 42.88], [-1.24, 2.19, 42.88], [1.34, 5.82, 42.88], [-3.45, 4.29, 42.7], [-1.38, 7.21, 42.71], [-5.57, 7.99, 41.69], [-1.14, 9.88, 41.68], [-3.45, 6.48, 41.64], [-3.79, 11.74, 41.55], [-2.3, 3.17, 41.44], [0.06, 6.51, 41.44], [-7.03, 6.51, 41.34], [-4.66, 9.86, 41.34], [0.94, 8.4, 41.24], [1.28, 3.13, 41.14], [3.58, 6.53, 41.1], [-0.84, 4.64, 41.09], [-8.18, 7.63, 40.08], [-6.11, 10.55, 40.07], [1.46, 6.0, 39.9], [-1.34, 2.02, 39.91], [-3.38, 9.17, 39.91], [-5.96, 5.53, 39.91], [-1.17, 7.07, 39.73], [-3.24, 4.15, 39.73], [0.95, 3.37, 38.72], [1.26, 8.17, 38.7], [-1.16, 4.88, 38.67], [3.9, 6.3, 38.57], [-2.31, 8.19, 38.46], [-4.68, 4.84, 38.47], [2.41, 4.85, 38.37], [0.04, 1.5, 38.37], [-0.83, 9.65, 38.26], [-5.89, 8.22, 38.17], [-3.47, 11.51, 38.13], [-3.78, 6.72, 38.12], [-5.9, 10.41, 37.1], [-7.97, 7.49, 37.1], [-6.08, 5.37, 36.93], [-3.28, 9.34, 36.94], [-1.24, 2.19, 36.93], [1.34, 5.82, 36.93], [-3.45, 4.29, 36.75], [-1.38, 7.21, 36.76], [-5.57, 7.99, 35.74], [-1.14, 9.88, 35.73], [-3.45, 6.48, 35.69], [-3.79, 11.74, 35.6], [-2.3, 3.17, 35.49], [0.06, 6.51, 35.49], [-7.03, 6.51, 35.4], [-4.66, 9.86, 35.4], [0.94, 8.4, 35.3], [1.22, 3.18, 35.11], [3.5, 6.61, 35.31], [-0.89, 4.67, 35.13], [-8.02, 7.65, 34.01], [-6.0, 10.33, 33.88], [1.59, 5.86, 34.11], [-1.21, 1.97, 34.1], [-3.23, 9.21, 34.1], [-6.0, 5.39, 34.02], [-0.97, 7.09, 33.71], [-3.23, 3.96, 33.68], [0.83, 3.48, 32.8], [1.12, 8.3, 32.79], [-1.23, 4.89, 32.69], [3.93, 6.29, 32.46], [-2.37, 8.17, 32.57], [-4.7, 4.9, 32.47], [2.43, 4.88, 32.45], [0.06, 1.49, 32.46], [-0.78, 9.61, 32.38], [-5.86, 8.39, 32.1], [-3.37, 11.42, 32.46], [-3.66, 6.63, 32.58], [-6.33, 10.31, 30.98], [-7.94, 7.9, 31.05], [-6.26, 5.32, 31.12], [-3.33, 9.44, 31.24], [-1.24, 2.24, 31.03], [1.38, 5.79, 30.91], [-3.61, 4.4, 30.7], [-1.5, 7.31, 30.74], [-1.41, 9.89, 29.96], [-2.4, 3.24, 29.71], [0.01, 6.57, 29.67], [1.0, 8.36, 29.68], [1.34, 3.13, 29.65], [-0.87, 4.68, 29.52]], "largest_force_eV_per_A": 0.019}, "notes_on_the_results": {"warnings": ["Ag₂O's bare levels, and so the dipole, are those of its partly filled plane, and may be far from a real surface's. So may the line-up, where the crystals hardly bond.", "PbZrO₃'s bare levels, and so the dipole, are those of its partly filled plane, and may be far from a real surface's. So may the line-up, where the crystals hardly bond.", "The joined cell has rearranged, moving an atom of Ag in Ag₂O by 2.2 Å, and another search could end elsewhere.", "Alone, the slab of Ag₂O has rearranged, moving an atom of Ag by 2.0 Å. Its bare levels are that slab's, and the work is measured against it."]}, "run_times": ["structure search with the learned potential PET-MAD and D3 (266 atoms): 1,473 s on 16 vCPUs (AMD EPYC).", "r²SCAN+rVV10 potentials and edges of a bulk crystal in our DFT code, 2 runs (6 to 40 atoms): 4 to 16 s each on 16 vCPUs (AMD EPYC, Intel Xeon).", "HSE06 band edges of a bulk crystal in our DFT code (6 atoms): 6 s on 16 vCPUs (AMD EPYC).", "HSE06 band edges of a bulk crystal in our DFT code (40 atoms): 50 s on 60 vCPUs (AMD EPYC).", "r²SCAN+rVV10 relaxation of a slab in our DFT code, 5 runs (126 to 266 atoms): 115 to 2,248 s each on 16 vCPUs (AMD EPYC, Intel Xeon).", "r²SCAN+rVV10 single point of a slab in our DFT code, 2 runs (266 atoms): 465 to 766 s each on 60 vCPUs (AMD EPYC, Intel Xeon).", "r²SCAN+rVV10 single point of a slab in our DFT code, 3 runs (126 to 140 atoms): 136 to 221 s each on 16 vCPUs (AMD EPYC, Intel Xeon)."]}